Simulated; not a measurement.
{"film": "amorphous In–Ga–Zn oxide (In:Ga:Zn = 1:3:2)", "defect": "one added O", "series": "Added O atoms in amorphous In–Ga–Zn oxide (In:Ga:Zn = 1:3:2), from site to site", "method": "Plane-wave PAW DFT in our DFT code, at the one k-point (¼, ¼, ¼) and at the film's own fixed lattice. r²SCAN found the structures, with the middle of a smooth cutoff at 330 eV in the searches and then at 540 eV. HSE06, DD-PBE0 and HISS are single points at those structures, at 510 eV. DD-PBE0 has 1/ε∞ = 0.294 of exact exchange, by the film's calculated ε∞, and HISS is a double range-separated hybrid. An even number of electrons was relaxed without spin, and then tested for a lower magnetic state in r²SCAN, but in the hybrids only at a peroxide's saddles with a narrow gap. \"HSE06, relaxed\" is no single point, but has each structure converged again in HSE06. At each charge DFT relaxed starting structures about the site. Where a first round of those gave a form of the wanted sort, with an even number of electrons, a learned potential proposed more. The lowest form of that sort was taken, which needn't be the lowest in the cell. Where hops were searched, it then settled, step by step, into any lower minimum that it reaches with its charge kept, either over less than 0.2 eV or, if that minimum is no hop away, by a way no higher than its lowest hop. The film wasn't annealed about it. At −2 the added O is an oxide ion like the rest, and is taken to be the one that is left over when all O are matched to the perfect film's sites by the least movement. At 0 two O are bonded, as a peroxide. The first starts lay within about 3.5 Å of the chosen O, and were followed wherever they relaxed to. The charge −1, which has one hole within 4.2 Å of the added O, was searched from their forms. A single hole counts as trapped if two atoms have at least 0.45 of its spin in r²SCAN, by Hirshfeld's moments. r²SCAN tends to spread a hole, and to distort the film too little about it. It may find none where a hybrid would, and the hybrids' single points may bind one too weakly. That, or a missed form, would make the correlation energy U too low. So a hole was also relaxed in HSE06 directly, with the metals pushed back from one O near the defect, and the spin set there. It began from r²SCAN's lowest minimum, or from the form with no hole, and r²SCAN's starts may include its result. In \"HSE06, relaxed\", levels and comparisons between sites take the lower of the two forms, unless that hole went over 4.2 Å away. Where it's over 0.1 eV the lower, those comparisons leave out the other methods' values that involve this charge, as a film's means always do. They leave out those values in every method where HSE06's hole didn't stay at the defect, and r²SCAN's lies over 0.2 eV above one that spread or went elsewhere. A hop moves the defect by over 1.5 Å, or changes which anions are bonded to each other. It keeps its charge all the way, and in r²SCAN has a barrier back of at least 0.15 eV. Ways on which the charge leaves for a band weren't aimed at, and don't count. An oxide ion often moves by pushing on the next, so any O within 3 Å of it may make that move. But where the spare's own place moves no more than 1.5 Å, it's called a rearrangement, and isn't ranked among the ion's hops. A peroxide's paths were searched without spin, so a lower one on which its two holes part would be missed. A hop's barrier is r²SCAN's highest saddle over the start, with no zero-point energy or correction for images. Where it has several, those within 0.1 eV of that one were tested too, and some lower ones, as where its prefactor is large. So was every saddle at which a peroxide's bond is over 1.6 Å long, or shared with a third O, as the hybrids raise those. Its rate adds the waiting time over any of them that lengthens the wait by a quarter or more in some method. An untested one may still be the slowest. A rate is along that one way, and counts no time in any minimum but the start. A hop's end may fall further. A single hop may be undone, so these aren't the activation energies of diffusion. Climbing-image nudged elastic bands (NEBs) ran towards the likeliest neighbouring minima. A saddle was sought at each hump, and any that converged was relaxed down both sides, until saddles, or NEBs with no hump, joined the two ends, or a few rounds had run. The lowest hops found are given, with each sort of end in turn. Rates are from harmonic transition-state theory with quantum modes and no thermal expansion, times Skodje and Truhlar's tunnelling factor for a parabolic barrier. A prefactor is one saddle's rate divided by exp(−barrier/kT), so it includes the zero-point energy, which the barrier leaves out. Every method's rate has r²SCAN's prefactor, in which any other mode within 15 cm⁻¹ of zero counts as 15. The modes are the whole cell's, at the lower cutoff. Structures and charges are r²SCAN's. A way that was still unjoined after a few rounds of NEBs was dropped, unless those put it under every joined hop, in which case more were run. In, Ga and Zn count as bonded to O, F or N within 2.65, 2.35 and 2.5 Å, and to Cl within 0.35 more. Two anions are bonded within 2.1 Å, or 2.3 with Cl. A metal's count of O leaves out an added O₂. Its bond to O is broken or made if it passes that length by 0.15 Å on both sides.", "film's_making": "The film is modelled by 8 cubic, periodic and stoichiometric cells of 168 atoms, with no surface and no hydrogen of their own. A learned potential cooled each from a melt, at 10 K/ps from 1,900 to 700 K, at no pressure. r²SCAN relaxed the cells to zero pressure, though a cube keeps a shear stress of about 1 GPa, and aged them: it put a vacancy (neutral, and +2) or a proton at each O, or a hydride beside each metal atom, relaxed, undid that and relaxed again, and kept any form that was over 0.04 eV lower with no O–O or metal–metal bond. A wider search can still find lower ones. A sputtered or ALD film isn't made so, and its structure may differ.", "known_errors": "At 14 sites of seven such defects in two compositions, r²SCAN's search was repeated with about twice the starts and paths. Two, of F and Cl in an O's place, found lower starts and hadn't ended. Of the others' 14 lowest barriers, eight stayed within 0.05 eV, and six fell, by 3 to 23%, so a lower hop is often missed. Converged again in cells four times as large, in r²SCAN at the lower cutoff, 13 barriers moved by 0.06 eV (root mean square; 4% of their mean), and one of them by about 20%. Another, which moves 26 atoms, didn't converge there. At the same structures, 94 r²SCAN barriers, none of them O₂'s, differed in VASP by 0.05 eV (root mean square; 4% of their mean), and the oxide ion's by 9%. Against the RPA at the same structures, 131 barriers of F, Cl, N₂ and the oxide ion differed by 8% in r²SCAN, 4% in HSE06, 5% in DD-PBE0 and 14% in HISS (root mean squares, over their mean of 1.3 eV). But 31 of a peroxide were on average 5% under the RPA's in r²SCAN, and 28% over it in HSE06, 33% in DD-PBE0 and 55% in HISS. These defects' prefactors weren't tested, and nor was the harmonic approximation.", "lab_check": "We know of no measured barrier or rate that is surely this defect's, so these values are unchecked.", "cell": {"atoms": "In12 Ga36 Zn24 O96", "side_Å": 12.77, "film's_density_g/cm³": 5.48}, "site": "cell 6, site 122, an O that was chosen at random, apart from its cell's others", "charges": [{"charge": "−2", "start": {"it_is": "an oxide ion", "its_anions": [{"atom": "O", "its_metals_(and_how_many_O_each_has)": "Ga at 1.91 Å (5 O), Ga at 1.92 Å (5 O), Zn at 1.96 Å (4 O), Zn at 2.05 Å (5 O)", "Bader_charge_e": -1.31}]}, "other_charges'_lowest_forms,_with_electrons_at_the_conduction_edge": {"0": {"away_Å": 4.1, "over_this_start,_with_that_move_but_no_barrier_eV": {"r²SCAN": 1.81, "HSE06": 2.16, "DD-PBE0": 3.12, "HISS": 2.97, "HSE06, relaxed": 2.22}}, "−1": {"away_Å": 2.6, "over_this_start,_with_that_move_but_no_barrier_eV": {"r²SCAN": 1.16, "HSE06": 1.75, "DD-PBE0": 2.29, "HISS": 2.35, "HSE06, relaxed": 1.69}}}, "search": "22 relaxations at neighbouring places, 15 NEBs and 16 saddles, some of which may be the same", "hops": [{"hop": "the spare oxide ion moves on", "the_spare's_place_moves,_whichever_O_takes_it,_by_Å": 3.33, "saddles_on_the_way": 1, "film's_change": {"furthest_move": "O by 1.51 Å", "move_over_0.5_Å": "3 O and 3 Zn", "bonds_broken": "1 In–O, 1 Ga–O and 3 Zn–O", "bonds_made": "1 In–O, 1 Ga–O and 2 Zn–O"}, "saddle": {"its_unstable_mode_moves_most": "O", "moving_O's_metals": "Ga at 1.79 Å (4 O), Zn at 1.96 Å (4 O)", "atoms_within_3.5_Å_of_the_moving_O_xyz": "O 0.00 0.00 0.00; Ga -1.60 0.26 -0.76; Zn 0.21 -1.11 1.60; O 2.45 -0.84 0.02; Zn 2.29 0.70 -1.18; Ga -0.02 2.66 -0.34; O -1.44 2.04 -1.30; O -1.68 -1.78 1.50; Ga 1.76 -2.08 -1.14; O -3.00 0.38 0.41; O -0.05 2.64 1.53; O 1.50 -0.02 2.67; Zn -1.55 -2.64 -0.22; O -1.63 -0.41 -2.59; O 0.11 -2.90 -1.32; O 1.65 2.52 -1.10; O 1.84 -0.78 -2.51; Ga 1.32 1.87 2.50", "imaginary_wavenumber_cm⁻¹": 82}, "end": {"it_is": "an oxide ion", "its_anions": [{"atom": "O", "its_metals_(and_how_many_O_each_has)": "Ga at 1.83 Å (4 O), Ga at 2.01 Å (5 O), Zn at 2.11 Å (5 O)", "Bader_charge_e": -1.33}]}, "end_over_the_start_eV": {"r²SCAN": 0.15, "HSE06": 0.24, "DD-PBE0": 0.28, "HISS": 0.34, "HSE06, relaxed": 0.23}, "barrier_eV": {"r²SCAN": 0.44, "HSE06": 0.52, "DD-PBE0": 0.56, "HISS": 0.63, "HSE06, relaxed": 0.52}, "barrier's_range_across_methods": {"eV": 0.19, "percent_of_their_mean": 35}, "zero-point_change_eV": -0.03, "rates": {"100 °C": {"prefactor_THz": 35.0, "log10_of_the_rate_per_second": {"r²SCAN": 7.7, "HSE06": 6.5, "DD-PBE0": 6.0, "HISS": 5.1, "HSE06, relaxed": 6.5}, "range_in_decades": 2.6}, "250 °C": {"prefactor_THz": 32.0, "log10_of_the_rate_per_second": {"r²SCAN": 9.3, "HSE06": 8.5, "DD-PBE0": 8.1, "HISS": 7.5, "HSE06, relaxed": 8.5}, "range_in_decades": 1.8}, "400 °C": {"prefactor_THz": 31.0, "log10_of_the_rate_per_second": {"r²SCAN": 10.2, "HSE06": 9.6, "DD-PBE0": 9.3, "HISS": 8.8, "HSE06, relaxed": 9.6}, "range_in_decades": 1.4}}}, {"hop": "the spare oxide ion moves on", "the_spare's_place_moves,_whichever_O_takes_it,_by_Å": 3.73, "saddles_on_the_way": 2, "film's_change": {"furthest_move": "O by 1.93 Å", "move_over_0.5_Å": "5 O, 2 Ga and 2 Zn", "bonds_broken": "4 Ga–O and 3 Zn–O", "bonds_made": "3 Ga–O and 2 Zn–O"}, "saddle": {"its_unstable_mode_moves_most": "O", "moving_O's_metals": "Ga at 1.77 Å (4 O), Ga at 1.79 Å (5 O)", "atoms_within_3.5_Å_of_the_moving_O_xyz": "O 0.00 0.00 0.00; Ga -0.09 1.77 0.09; Ga 0.22 -1.63 0.71; Zn 1.33 -0.75 -2.21; O 1.12 -2.24 -1.02; O -0.61 -1.30 2.38; Ga -1.63 0.20 2.26; O -2.04 0.18 -2.12; O -0.05 2.46 -1.67; O -1.91 2.28 0.28; O 2.26 0.84 -1.80; O 1.36 2.47 1.08; O -1.17 -2.79 0.21; O -0.75 1.77 2.51; O -3.07 -0.37 1.14; O 1.72 -2.45 1.50", "imaginary_wavenumber_cm⁻¹": 118}, "end": {"it_is": "an oxide ion", "its_anions": [{"atom": "O", "its_metals_(and_how_many_O_each_has)": "Ga at 1.85 Å (5 O), Ga at 1.92 Å (5 O), Ga at 2.01 Å (5 O)", "Bader_charge_e": -1.34}]}, "end_over_the_start_eV": {"r²SCAN": 0.37, "HSE06": 0.3, "DD-PBE0": 0.27, "HISS": 0.18, "HSE06, relaxed": 0.27}, "barrier_eV": {"r²SCAN": 0.78, "HSE06": 0.73, "DD-PBE0": 0.71, "HISS": 0.62, "HSE06, relaxed": 0.73}, "barrier's_range_across_methods": {"eV": 0.16, "percent_of_their_mean": 22}, "zero-point_change_eV": 0.01, "rates": {"100 °C": {"prefactor_THz": 28.0, "log10_of_the_rate_per_second": {"r²SCAN": 3.0, "HSE06": 3.6, "DD-PBE0": 3.8, "HISS": 5.1, "HSE06, relaxed": 3.5}, "range_in_decades": 2.2}, "250 °C": {"prefactor_THz": 34.0, "log10_of_the_rate_per_second": {"r²SCAN": 6.1, "HSE06": 6.5, "DD-PBE0": 6.7, "HISS": 7.6, "HSE06, relaxed": 6.5}, "range_in_decades": 1.5}, "400 °C": {"prefactor_THz": 37.0, "log10_of_the_rate_per_second": {"r²SCAN": 7.8, "HSE06": 8.1, "DD-PBE0": 8.3, "HISS": 9.0, "HSE06, relaxed": 8.1}, "range_in_decades": 1.2}}}], "barriers_of_the_other_hops_that_were_found,_in_r²SCAN_at_the_lower_cutoff_eV": [0.82, 1.05, 1.11, 1.28, 1.34, 1.41, 1.78]}, {"charge": "0", "start": {"it_is": "a peroxide ion", "bonds": ["O–O at 1.485 Å"], "its_anions": [{"atom": "O", "its_metals_(and_how_many_O_each_has)": "Ga at 1.87 Å (4 O), Zn at 2.06 Å (4 O), Zn at 2.44 Å (6 O)", "Bader_charge_e": -0.75}, {"atom": "O", "its_metals_(and_how_many_O_each_has)": "Zn at 1.94 Å (6 O), Zn at 1.99 Å (4 O)", "Bader_charge_e": -0.67}]}, "other_charges'_lowest_forms,_with_electrons_at_the_conduction_edge": {"−1": {"away_Å": 1.9, "over_this_start,_with_that_move_but_no_barrier_eV": {"r²SCAN": -0.65, "HSE06": -0.42, "DD-PBE0": -0.83, "HISS": -0.62, "HSE06, relaxed": -0.53}}, "−2": {"away_Å": 4.1, "over_this_start,_with_that_move_but_no_barrier_eV": {"r²SCAN": -1.81, "HSE06": -2.16, "DD-PBE0": -3.12, "HISS": -2.97, "HSE06, relaxed": -2.22}}}, "search": "36 relaxations at neighbouring places, 13 NEBs and 16 saddles, some of which may be the same", "hops": [{"hop": "the O–O bond passes to another pair of O", "saddles_on_the_way": 1, "film's_change": {"furthest_move": "O by 1.94 Å", "move_over_0.5_Å": "2 O and 1 Zn", "bonds_broken": "1 Ga–O and 1 Zn–O", "bonds_made": "1 Ga–O and 1 Zn–O"}, "saddle": {"its_unstable_mode_moves_most": "O", "bonds": ["O–O at 2.012 Å", "O–O at 1.911 Å"], "its_anions": [{"atom": "O", "its_metals_(and_how_many_O_each_has)": "Ga at 1.88 Å (5 O), In at 2.11 Å (5 O), Zn at 2.25 Å (5 O)", "Bader_charge_e": -1.06}, {"atom": "O", "its_metals_(and_how_many_O_each_has)": "Zn at 2.02 Å (5 O), Ga at 2.07 Å (5 O), Zn at 2.19 Å (6 O)", "Bader_charge_e": -0.69}, {"atom": "O", "its_metals_(and_how_many_O_each_has)": "Ga at 1.92 Å (5 O), Zn at 1.95 Å (6 O), Zn at 2.03 Å (4 O)", "Bader_charge_e": -1.02}], "moving_O's_metals": "Zn at 2.02 Å (5 O), Ga at 2.07 Å (5 O), Zn at 2.19 Å (6 O)", "atoms_within_3.5_Å_of_the_moving_O_xyz": "O 0.00 0.00 0.00; O 0.83 1.41 -0.99; O -0.85 -1.13 1.43; Zn -1.37 1.03 1.07; Ga 0.32 -0.11 -2.05; Zn 1.83 1.03 0.63; O 0.17 2.04 1.77; O -2.79 0.83 -0.28; O 1.53 -1.52 -2.01; O -1.28 -0.95 -2.53; O 2.21 -0.45 1.98; Zn -2.80 -0.78 -1.32; In 0.70 -1.55 2.79; Ga -1.65 -2.73 0.85; Zn 2.85 -1.71 0.64; O 3.36 -0.07 -0.48; O -0.97 -3.22 -0.86", "imaginary_wavenumber_cm⁻¹": 255}, "end": {"it_is": "a peroxide ion", "bonds": ["O–O at 1.480 Å"], "its_anions": [{"atom": "O", "its_metals_(and_how_many_O_each_has)": "Ga at 1.88 Å (5 O), In at 2.13 Å (5 O)", "Bader_charge_e": -0.74}, {"atom": "O", "its_metals_(and_how_many_O_each_has)": "Zn at 1.97 Å (4 O)", "Bader_charge_e": -0.67}]}, "end_over_the_start_eV": {"r²SCAN": 0.31, "HSE06": 0.31, "DD-PBE0": 0.31, "HISS": 0.34, "HSE06, relaxed": 0.3}, "barrier_eV": {"r²SCAN": 1.17, "HSE06": 1.64, "DD-PBE0": 1.76, "HISS": 2.07, "HSE06, relaxed": 1.63}, "barrier's_range_across_methods": {"eV": 0.9, "percent_of_their_mean": 55}, "zero-point_change_eV": -0.06, "rates": {"100 °C": {"prefactor_THz": 33.0, "log10_of_the_rate_per_second": {"r²SCAN": -2.3, "HSE06": -8.6, "DD-PBE0": -10.3, "HISS": -14.5, "HSE06, relaxed": -8.5}, "range_in_decades": 12.2}, "250 °C": {"prefactor_THz": 24.0, "log10_of_the_rate_per_second": {"r²SCAN": 2.1, "HSE06": -2.4, "DD-PBE0": -3.6, "HISS": -6.6, "HSE06, relaxed": -2.3}, "range_in_decades": 8.7}, "400 °C": {"prefactor_THz": 21.0, "log10_of_the_rate_per_second": {"r²SCAN": 4.6, "HSE06": 1.0, "DD-PBE0": 0.1, "HISS": -2.2, "HSE06, relaxed": 1.1}, "range_in_decades": 6.8}}}], "barriers_of_the_other_hops_that_were_found,_in_r²SCAN_at_the_lower_cutoff_eV": [1.36, 1.43, 1.59, 1.99], "notes": ["In r²SCAN, HSE06, DD-PBE0, HISS and relaxed HSE06, another charge's lowest form lies under the top of every hop that was found, so it may sooner change its charge in a film that has free electrons. Doing so in place may take more."]}], "note_on_the_runs": "A run of rough relaxations has up to four, with the time of all and the steps of the longest.", "run_times": ["rough r²SCAN relaxations of a search, in our DFT code, 15 runs (169 atoms): 463 to 2,643 s each on 4 vCPUs (AMD EPYC, Intel Xeon).", "rough r²SCAN bands, with their saddles and descents, in our DFT code, 28 runs (169 atoms): 548 to 4,362 s each on 4 vCPUs (AMD EPYC, Intel Xeon).", "r²SCAN saddle search and single point, in our DFT code, 3 runs (169 atoms): 240 to 664 s each on 8 vCPUs (AMD EPYC, Intel Xeon).", "single points in HSE06, DD-PBE0, HISS, with the search for lower states, in our DFT code, 5 runs (169 atoms): 630 to 970 s each on 16 vCPUs (AMD EPYC, Intel Xeon).", "HSE06 saddle search and single point, in our DFT code, 2 runs (169 atoms): 26 to 34 s each on one H100.", "r²SCAN relaxation and single point, in our DFT code, 3 runs (169 atoms): 267 to 391 s each on 8 vCPUs (Intel Xeon).", "HSE06 relaxation and single point, in our DFT code, 2 runs (169 atoms): 370 to 553 s each on 16 vCPUs (AMD EPYC, Intel Xeon).", "the whole cell's rough r²SCAN force constants, by finite differences, in our DFT code, 5 runs (169 atoms): 12,475 to 22,418 s each on 4 vCPUs (AMD EPYC, Intel Xeon).", "HSE06 saddle search and single point, in our DFT code (169 atoms): 782 s on 16 vCPUs (Intel Xeon).", "single points in HSE06, DD-PBE0, HISS, with the search for lower states, in our DFT code (169 atoms): 94 s on one H100.", "HSE06 relaxation and single point, in our DFT code (169 atoms): 32 s on one H100.", "the whole cell's rough r²SCAN force constants, by finite differences, in our DFT code (169 atoms): 186 s on one H100.", "single points in r²SCAN, HSE06, DD-PBE0, HISS, with the search for lower states, in our DFT code, 2 runs (169 atoms): 45 to 46 s each on one H100."]}